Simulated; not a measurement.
{"formula": "Nb3Mn4B7", "space_group": "Cmcm", "property": "plasma frequency and Fermi velocity", "method": {"name": "r²SCAN", "program": "The DFT code and BoltzTraP2 26.3.1", "known_error": "In our tests on 28 metals, its plasma frequencies missed the measured ones by 13% in the median and were mostly too high, most of all in the magnets Fe and FeSn, at 1.7 and 2.6 times the measured."}, "notes": ["BoltzTraP2 interpolated the bands from 1035 irreducible k-points. The sums over the Fermi surface are at 300 K, without spin–orbit coupling. The plasma frequency is Drude's, unscreened. All electrons are taken to have one mean free path λ, which isn't calculated. Correlations that make electrons heavier are left out.", "These are the figures of the magnetic order that is given, and can change much with that order.", "The remaining notes are on the crystal's structure and ground state.", "r²SCAN can give a metal moments that are too large, or that the real one lacks, and can choose the wrong order."], "caution": "The crystal's structure or ground state is in some doubt; see the notes after the results.", "values": {"plasma_frequency_eV": 2.47, "rms_fermi_velocity_1e5_m_per_s": 2.5, "resistivity_times_mean_free_path_1e-16_ohm_m2": 21.7, "lowest_plasma_frequency_eV": 1.99, "highest_plasma_frequency_eV": 2.74, "resistivity_times_mean_free_path_along_best_axis_1e-16_ohm_m2": 17.7, "resistivity_times_mean_free_path_along_worst_axis_1e-16_ohm_m2": 31.4, "spin_polarisation_of_current_percent": -7}, "structure": {"cell": {"a": 3.178, "b": 18.774, "c": 9.022}, "sites": [["Nb", "4c", 0, 0.1943, 0.25], ["Nb", "8f", 0, 0.0807, 0.5551], ["Mn", "4c", 0, 0.0405, 0.25], ["Mn", "4c", 0, 0.3442, 0.25], ["Mn", "8f", 0, 0.3006, 0.5024], ["B", "4c", 0, 0.4565, 0.25], ["B", "8f", 0, 0.2119, 0.651], ["B", "8f", 0, 0.3925, 0.6486], ["B", "8f", 0, 0.4851, 0.5914]], "relaxed_in": "r²SCAN", "starting_structure": "a guess, made by putting other elements into another crystal's structure, and relaxing or resizing it with learned potentials"}, "ground_state": {"method": "r²SCAN", "program": "dft", "energy_above_hull_meV_per_atom": 72, "magnetic_order": "ferromagnetic", "kind_of_order_is_decided_in_this_method": false}, "notes_on_the_results": {"notes": ["The plasma frequency is 2.74 eV along a, 2.62 along c and 1.99 along b, with a root mean square of 2.47.", "The resistivity times λ is 17.7 × 10⁻¹⁶ Ω m² along a, 20.0 along c and 31.4 along b, with a harmonic mean of 21.7.", "The mean plasma frequency is 1.68 eV for the majority spin and 1.81 eV for the minority spin, which add in squares. In these sums the two spins have 0.20 and 0.16 states per eV and atom, with root-mean-square velocities of 2.28 and 2.76 × 10⁵ m/s. With one relaxation time, the current's spin polarisation is 7%, in favour of the minority spin.", "The remaining notes are on the crystal's structure and ground state.", "The magnetic order is undecided, since the lowest states are too close to rank with confidence."]}, "run_times": {"this_property": ["r²SCAN single point with band energies, 10 runs (28 atoms, 320 k-points, spin-polarised): from 36 s (bands at 165 k-points) to 2.0 min (bands at 345 k-points) on 16 vCPUs, summing to 12 min.", "BoltzTraP2, band interpolation and Boltzmann transport, 4 runs (28 atoms, 19 bands): from 5 s (64 irreducible k-points) to 11 s (1,035 irreducible k-points) on 4 vCPUs (AMD EPYC), summing to 26 s.", "Together these used 3.1 vCPU-hours."]}}